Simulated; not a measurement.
{"formula": "Gd4ON3", "space_group": "Cmmm", "property": "magnetic ground state among collinear orders", "method": {"name": "r²SCAN", "program": "dft", "known_error": "On compounds whose moments are Gd's in our tests, it told rightly whether a magnet has a net moment or is an antiferromagnet in 74 of 88, and gave a net moment to 14 of the 68 antiferromagnets. Its competing phases and elements may have used any of our builds. Put on one zero, their energies agreed within 0.13 meV per atom in nine of ten, but about one magnetic run in fifty ended in another state."}, "notes": ["The moments are spins alone, and a site's is that within a sphere whose radius is about 0.4 of its atom's shortest bond.", "A label such as Gd1 counts that element's sites, in the structure's order.", "r²SCAN can choose the wrong magnetic order in a metal."], "caution": "Some of these results are doubtful; see the notes after them.", "structure": {"cell": {"a": 6.997, "b": 9.886, "c": 3.497}, "sites": [["Gd", "4g", 0.2445, 0, 0], ["Gd", "4j", 0, 0.2479, 0.5], ["O", "2c", 0.5, 0, 0.5], ["N", "2d", 0, 0, 0.5], ["N", "4e", 0.25, 0.25, 0]], "relaxed_in": "r²SCAN", "starting_structure": "a guess, made by putting other elements into another crystal's structure, and relaxing or resizing it with learned potentials"}, "values": {"magnetic_order": "antiferromagnetic", "kind_of_order_is_decided_in_this_method": true, "net_moment_μB_per_formula_unit": 0.0, "site_moments_μB": {"Gd1": [6.94, -6.94], "Gd2": [6.93, -6.93], "N1": [0.13, -0.13], "N2": [0.13, -0.13, 0.0]}, "list_of_orders": [{"order": "the ground state's order (spins opposed in none of the Gd1–Gd1 pairs at 3.43 Å, none of the Gd1–Gd2 pairs at 3.46 Å, 1/4 of the Gd2–Gd2 pairs at 3.50 Å, none at 4.90 Å, half of the Gd1–Gd1 pairs at 4.94 Å, half of the Gd2–Gd2 pairs at 4.95 Å and all at 4.98 Å)", "energy_meV_per_magnetic_atom": -12.9}, {"order": "spins opposed in none of the Gd1–Gd1 pairs at 3.43 Å, none of the Gd1–Gd2 pairs at 3.46 Å, half of the Gd2–Gd2 pairs at 3.50 Å, none at 4.90 Å, all of the Gd1–Gd1 pairs at 4.94 Å, all of the Gd2–Gd2 pairs at 4.95 Å and none at 4.98 Å", "energy_meV_per_magnetic_atom": -8.7}, {"order": "spins opposed in all of the Gd1–Gd1 pairs at 3.43 Å, half of the Gd1–Gd2 pairs at 3.46 Å, 1/4 of the Gd2–Gd2 pairs at 3.50 Å, all at 4.90 Å, half of the Gd1–Gd1 pairs at 4.94 Å, half of the Gd2–Gd2 pairs at 4.95 Å and none at 4.98 Å", "energy_meV_per_magnetic_atom": -6.1}, {"order": "spins opposed in none of the Gd1–Gd1 pairs at 3.43 Å, half of the Gd1–Gd2 pairs at 3.46 Å, half of the Gd2–Gd2 pairs at 3.50 Å, all at 4.90 Å, all of the Gd1–Gd1 pairs at 4.94 Å, all of the Gd2–Gd2 pairs at 4.95 Å and all at 4.98 Å", "energy_meV_per_magnetic_atom": -1.2}, {"order": "parallel spins", "energy_meV_per_magnetic_atom": 0}]}, "ground_state": {"method": "r²SCAN", "program": "dft", "energy_above_hull_meV_per_atom": 0}, "notes_on_the_results": {"notes": ["By their coarse meshes of k-points, the list's energies can be several meV off.", "Spins are parallel out to 3.46 Å, and opposed in 1/4 of the Gd2–Gd2 pairs at 3.50 Å and in half of the Gd1–Gd2 pairs at 3.53 Å. The spins form (110) layers 2.9 Å apart, two up and two down. The pairs that O or N bridges at over 140° are Gd–N–Gd at 4.90 Å (180°), all parallel; Gd–N–Gd at 4.95 Å (180°), half opposed; and Gd–O–Gd at 4.98 Å (180°) and 5.00 Å (180°), all opposed.", "This is the lowest state found from 24 collinear starts. The list's distances and energies, per Gd, are from rougher runs with fewer k-points, on the structure relaxed from parallel spins. With the two compared states relaxed and with the full k-points, this state lies 11.2 meV per Gd below parallel spins. The list leaves out further states, from −5.6 up."]}}